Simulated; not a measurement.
{"series": "Adsorption of F on metals with adsorbed O, beyond DFT", "what_changes": "the metal, with its usual cover of O", "about": "These values are gathered from the members' own records, and the series may have further members that aren't given here. A pair of members is compared in the methods that have both. The methods disagree on it if two put it in opposite orders, each by more than any stated margin, and it's otherwise too close to tell if one is within that margin. Signs are counted likewise. A percentage is null where the mean size is within the margin. Agreement between methods doesn't show that they're right.", "quantities": [{"quantity": "adsorption energy, in eV", "methods_and_checks": ["Plane-wave PAW DFT, with one adsorbate in a periodic slab's cell. A learned potential proposed the poses, r²SCAN+rVV10 relaxed the best, and the other functionals took its lowest structure, which they relaxed again on metals and left as it was elsewhere, so another form may be lower in them. Each value is for the lowest structure found in which the adsorbate stays whole, counted from the clean slab and the free adsorbate, and is negative for binding. A member that reacted in every start, or in effect in its lowest structure, is missing. Reactions weren't searched for and no barrier was calculated, so a member with no remark on a lower product may be only metastable too. Members can also differ in their cell, as each one's coverage shows, and unlike surfaces in their slab's thickness and in how fully they're ended. The methods beyond DFT are single points on r²SCAN+rVV10's structures. The RPA takes the whole slab and PBEsol's orbitals, and rSE adds renormalised single excitations. A CCSD(T)-corrected value is RPA+rSE's on the slab, or failing that r²SCAN+rVV10's, plus CCSD(T)'s difference from it on a capped cluster."], "members": [{"member": "Mo(110), with half a layer of O in threefold hollows (2×1)", "note": "0.9 per nm²; F bonded to the surface's Mo at 2.10 Å; in r²SCAN+rVV10 its class is unchecked against measurements; in RPA its class is unchecked against measurements", "RPA": -4.13, "r²SCAN+rVV10": -4.9, "rev-vdW-DF2": -4.92, "vdW-DF2": -4.62, "RPBE": -4.37}, {"member": "Ru(0001), with a quarter layer of O in hcp hollows (2×2)", "note": "1.0 per nm²; F bonded to the surface's Ru at 1.92 Å; in r²SCAN+rVV10 its class is unchecked against measurements; in RPA its class is unchecked against measurements", "RPA": -3.22, "r²SCAN+rVV10": -4.08, "rev-vdW-DF2": -4.21, "vdW-DF2": -3.96, "RPBE": -3.73}, {"member": "W(110), with half a layer of O in threefold hollows (2×1)", "note": "0.9 per nm²; F bonded to the surface's W at 2.08 Å; in r²SCAN+rVV10 its class is unchecked against measurements; in RPA its class is unchecked against measurements", "RPA": -4.14, "r²SCAN+rVV10": -4.88, "rev-vdW-DF2": -4.92, "vdW-DF2": -4.6, "RPBE": -4.39}], "agreement": {"margin": 0.05, "all methods": {"on_each_member's_sign": {"agree": 3, "disagree": 0}, "on_each_pair's_order": {"agree": 2, "disagree": 0, "too_close_to_tell": 1}}, "r²SCAN+rVV10 against RPA": {"on_each_member's_sign": {"agree": 3, "disagree": 0}, "on_each_pair's_order": {"agree": 2, "disagree": 0, "too_close_to_tell": 1}, "mean_difference": -0.79, "mean_absolute_difference_as_percent_of_the_mean_size": 20.6, "mean_absolute_difference_in_changes_between_members_as_percent_of_their_mean_size": 13.0}, "rev-vdW-DF2 against RPA": {"on_each_member's_sign": {"agree": 3, "disagree": 0}, "on_each_pair's_order": {"agree": 2, "disagree": 0, "too_close_to_tell": 1}, "mean_difference": -0.853, "mean_absolute_difference_as_percent_of_the_mean_size": 22.3, "mean_absolute_difference_in_changes_between_members_as_percent_of_their_mean_size": 22.8}, "vdW-DF2 against RPA": {"on_each_member's_sign": {"agree": 3, "disagree": 0}, "on_each_pair's_order": {"agree": 2, "disagree": 0, "too_close_to_tell": 1}, "mean_difference": -0.563, "mean_absolute_difference_as_percent_of_the_mean_size": 14.7, "mean_absolute_difference_in_changes_between_members_as_percent_of_their_mean_size": 30.4}, "RPBE against RPA": {"on_each_member's_sign": {"agree": 3, "disagree": 0}, "on_each_pair's_order": {"agree": 2, "disagree": 0, "too_close_to_tell": 1}, "mean_difference": -0.333, "mean_absolute_difference_as_percent_of_the_mean_size": 8.7, "mean_absolute_difference_in_changes_between_members_as_percent_of_their_mean_size": 29.3}}}]}